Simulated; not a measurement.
{"subject": "Diffusion of C as an interstitial along the coincidence interface of RuAl(110) with Si-terminated 3C-SiC(111)", "series": ["Interstitials diffusing along the coincidence interface of RuAl(110) with Si-terminated 3C-SiC(111), in which the moving element changes", "Diffusion of C as an interstitial along interfaces of RuAl (CsCl type), in which the liner or cap changes"], "method": "Plane-wave PAW r²SCAN, at a cutoff of 450 eV, with no spin–orbit coupling, zero-point energy, tunnelling or entropy. The periodic cell has 316 sites and one defect, 12.3 Å from its images. Its size is fixed, as are the atoms at its second interface, 12.6 Å away through the RuAl and 10.4 Å on the other side. The perfect crystal's cell has 128 sites, and meshes that are about as dense. A learned potential proposed the defect's forms and the hops between them, some of several atoms at once, from 4.5 Å into the RuAl, where heights are negative, to 1.0 Å beyond the interface. The guest wasn't tried on the sites of the SiC or inside that, where it may lie lower. An optimiser of ours then relaxed on r²SCAN's forces the forms that might be lowest, and the forms and saddles of the lowest routes, aiming at 0.03 eV/Å, on 3 k-points and with a Gaussian smearing of 0.25 eV. Those runs had no spin. For some lesser hop it found only a path that stays under the route's top, and no saddle. Hops in which atoms pass from site to site in a ring round the cell, or that take an antisite about half its width from the rest of the defect, were left out. Each relaxed hop was traced from end to end, in steps that move no atom by more than about 1 Å, so a short one may have no points but its ends and its top. No frequencies were calculated. Each energy is a single point on 15 k-points, with a search for lower electronic states, extrapolated from a smearing of 0.15 eV. There the program solves a few k-points and interpolates to the rest, and the search's trials take a coarser mesh. The other methods are such single points on r²SCAN's deciding structures, on 15 k-points, scaled to their own volume of RuAl: PBEsol (390 eV, lengths × 0.9975) and RPBE (390 eV, lengths × 1.0131). Lengths, charges and moments are r²SCAN's. A route is a chain of hops that carries C on without end, at least partly along the named direction, and its migration barrier is its highest point over that defect's lowest form. Each migration barrier counts from the lowest state in its own cell, so where the interface binds the mover it can have a higher one than the crystal and still carry more.", "known_errors": "In random cases without a gap, a second search, twice as hard and on another potential, changed the easiest direction's value by 0.03 eV on average (2% of the mean value), and by over 0.1 eV in 4 of 32, and the other direction's by 0.02 eV on average (1% of the mean value), and by over 0.1 eV in 3 of 32. In tests, mostly of metals' grain boundaries, a new search in a cell of about twice the area changed the easiest direction's value by 0.15 eV on average (8% of the mean value), and by over 0.1 eV in 7 of 12, and the other direction's by 0.13 eV on average (6% of the mean value), and by over 0.1 eV in 3 of 11. One ordered boundary or interface at 0 K isn't a real one, which is more disordered and has many routes.", "lab_check": "This sort missed its lab check, of activation energies along wires' interfaces. Differences between liners or caps were off by 0.39 eV, or 128% of their measured size. Real liners and caps are often amorphous, and ours are crystals.", "clean_interface": {"method": "r²SCAN", "surface_cells_of_wire_and_partner": [13, 20], "angle_between_their_shortest_lattice_vectors_deg": 16.1, "wire_strain_percent": 0, "partner_principal_strains_percent": [0.8, -1.3], "wire_thickness_A": 12.6, "partner_thickness_A": 10.4, "wire_atoms_in_a_full_layer": 26, "wire_atoms_added_at_the_interface": 0, "wires_outer_layers": [{"atoms": 26, "spacing_from_the_partners_first_layer_A": 2.27}], "pairs_across_the_interface": {"Al-C": {"shortest_A": 3.01}, "Al-Si": {"shortest_A": 2.57, "within_2.78_A": {"pairs_per_nm2": 5.5, "mean_A": 2.66}}, "Ru-C": {"shortest_A": 2.39, "within_2.66_A": {"pairs_per_nm2": 2.4, "mean_A": 2.45}}, "Ru-Si": {"shortest_A": 2.36, "within_3.08_A": {"pairs_per_nm2": 14.7, "mean_A": 2.55}}}, "work_of_separation_J_m2": 3.78, "work_of_parting_one_layer_within_the_wire_J_m2": 4.19, "found_by": "learned potentials' searches over translations and the number of the wire's formula units, with the lowest forms relaxed in r²SCAN. The orientation and termination were chosen, and the interface was kept sharp."}, "in_the_perfect_crystal": [{"defect": "C as an interstitial", "searched": {"PET-MAD": {"starts": 23, "forms": 2, "paths": 15}, "r²SCAN": {"forms": 2, "paths": 1}}, "forms": [{"form": "A", "C": {"neighbours_A": {"Al": [1.93, 1.93], "Ru": [2.02, 2.02, 2.02, 2.02]}, "next_atom_beyond_those_A": 3.36, "Voronoi_volume_A3": 7.9, "Bader_charge_e": -1.61}, "over_the_lowest_form_eV": {"r²SCAN": 0.0}}, {"form": "B", "C": {"neighbours_A": {"Ru": [1.78, 1.78], "Al": [2.2, 2.2, 2.2, 2.2]}, "next_atom_beyond_those_A": 3.33, "Voronoi_volume_A3": 8.6, "Bader_charge_e": -1.56}, "over_the_lowest_form_eV": {"r²SCAN": 1.31}}], "main_hops": [{"hop": 1, "between_forms": ["B", "A"], "atoms_that_move_A": [["C", 1.49]], "C_at_the_top": {"neighbours_A": {"Ru": [1.81, 1.81], "Al": [2.04, 2.04]}, "next_atom_beyond_those_A": 2.54, "Voronoi_volume_A3": 8.9, "Bader_charge_e": -1.43}, "top_over_its_two_ends_eV": {"r²SCAN": [0.4, 1.72]}, "top_over_the_lowest_form_eV": {"r²SCAN": 1.72}}], "lowest_route_in_any_direction": {"hops_in_a_repeat": 2, "repeat_A": 2.98, "highest_hop": 1, "migration_barrier_eV": {"r²SCAN": 1.72, "PBEsol": 1.73, "RPBE": 1.55}}}], "at_the_interface": [{"defect": "C as an interstitial", "searched": {"PET-MAD": {"starts": 224, "forms": 116, "paths": 661}, "r²SCAN": {"forms": 30, "paths": 18, "further_tops_looked_at": 17}}, "forms": [{"form": "A", "C": {"height_A": -0.61, "neighbours_A": {"Si": [1.92], "Al": [1.94, 1.99], "Ru": [2.04, 2.1]}, "next_atom_beyond_those_A": 2.57, "Voronoi_volume_A3": 9.2, "Bader_charge_e": -2.16, "moment_muB": 0.0}, "over_the_lowest_form_eV": {"r²SCAN": 0.0}}, {"form": "B", "C": {"height_A": -0.63, "neighbours_A": {"Si": [1.87], "Al": [1.94, 1.95], "Ru": [2.06, 2.14]}, "next_atom_beyond_those_A": 2.56, "Voronoi_volume_A3": 9.1, "Bader_charge_e": -2.27, "moment_muB": 0.0}, "over_the_lowest_form_eV": {"r²SCAN": 0.11}}, {"form": "C", "C": {"height_A": -0.21, "neighbours_A": {"Si": [1.88], "Ru": [1.9, 1.92], "Al": [2.0]}, "next_atom_beyond_those_A": 2.38, "Voronoi_volume_A3": 9.5, "Bader_charge_e": -1.53, "moment_muB": 0.0}, "over_the_lowest_form_eV": {"r²SCAN": 0.44}}, {"form": "D", "C": {"height_A": -0.32, "neighbours_A": {"Ru": [1.81, 1.94], "Si": [1.82], "Al": [2.07]}, "next_atom_beyond_those_A": 2.67, "Voronoi_volume_A3": 9.9, "Bader_charge_e": -1.5, "moment_muB": 0.0}, "over_the_lowest_form_eV": {"r²SCAN": 0.52}}, {"form": "E", "C": {"height_A": -0.16, "neighbours_A": {"Ru": [1.94, 1.97], "Al": [1.97], "Si": [2.08, 2.19, 2.28]}, "next_atom_beyond_those_A": 2.69, "Voronoi_volume_A3": 9.2, "Bader_charge_e": -1.61, "moment_muB": -0.0}, "over_the_lowest_form_eV": {"r²SCAN": 0.53}}, {"form": "F", "C": {"height_A": -1.22, "neighbours_A": {"Ru": [1.91, 1.97, 1.99], "Al": [1.95, 1.97]}, "next_atom_beyond_those_A": 2.77, "Voronoi_volume_A3": 9.0, "Bader_charge_e": -1.53, "moment_muB": 0.0}, "over_the_lowest_form_eV": {"r²SCAN": 0.63}}, {"form": "G", "C": {"height_A": -0.45, "neighbours_A": {"Si": [1.88], "Al": [1.94, 2.01], "Ru": [2.06, 2.12]}, "next_atom_beyond_those_A": 2.64, "Voronoi_volume_A3": 9.4, "Bader_charge_e": -2.08, "moment_muB": 0.0}, "over_the_lowest_form_eV": {"r²SCAN": 0.78}}, {"form": "H", "C": {"height_A": -1.79, "neighbours_A": {"Ru": [1.9, 2.06, 2.08], "Al": [2.06, 2.09]}, "next_atom_beyond_those_A": 2.64, "Voronoi_volume_A3": 9.8, "Bader_charge_e": -1.34, "moment_muB": -0.0}, "atoms_between_sites": ["C", "Ru"], "host_atoms_well_off_their_sites": 1, "over_the_lowest_form_eV": {"r²SCAN": 0.86}}, {"form": "I", "C": {"height_A": -0.26, "neighbours_A": {"Ru": [1.84, 2.0], "Si": [1.87], "Al": [2.0]}, "next_atom_beyond_those_A": 2.47, "Voronoi_volume_A3": 9.8, "Bader_charge_e": -1.53, "moment_muB": 0.0}, "over_the_lowest_form_eV": {"r²SCAN": 0.98}}], "main_hops": [{"hop": 1, "between_forms": ["H", "F"], "atoms_that_move_A": [["C", 1.71], ["Ru", 0.92]], "C_at_the_top": {"height_A": -1.49, "neighbours_A": {"Ru": [1.81, 1.86], "Al": [2.0, 2.04]}, "next_atom_beyond_those_A": 2.7, "Voronoi_volume_A3": 9.9, "Bader_charge_e": -1.46, "moment_muB": 0.0}, "top_over_its_two_ends_eV": {"r²SCAN": [0.71, 0.94]}, "top_over_the_lowest_form_eV": {"r²SCAN": 1.57}}, {"hop": 2, "between_forms": ["D", "I"], "atoms_that_move_A": [["C", 1.57]], "C_at_the_top": {"height_A": -0.2, "neighbours_A": {"Ru": [1.85, 1.87], "Si": [2.01, 2.18], "Al": [2.2], "C": [2.39]}, "next_atom_beyond_those_A": 2.71, "Voronoi_volume_A3": 9.2, "Bader_charge_e": -1.58, "moment_muB": 0.0}, "top_over_its_two_ends_eV": {"r²SCAN": [1.06, 0.6]}, "top_over_the_lowest_form_eV": {"r²SCAN": 1.58}}, {"hop": 3, "between_forms": ["E", "G"], "atoms_that_move_A": [["C", 1.81]], "C_at_the_top": {"height_A": -0.32, "neighbours_A": {"Si": [1.86], "Ru": [1.89], "Al": [1.91]}, "next_atom_beyond_those_A": 2.31, "Voronoi_volume_A3": 10.1, "Bader_charge_e": -1.85, "moment_muB": 0.0}, "top_over_its_two_ends_eV": {"r²SCAN": [1.06, 0.81]}, "top_over_the_lowest_form_eV": {"r²SCAN": 1.59}}, {"hop": 4, "between_forms": ["A", "C"], "atoms_that_move_A": [["C", 2.31]], "C_at_the_top": {"height_A": -0.08, "neighbours_A": {"Ru": [1.84], "Al": [2.01], "Si": [2.02, 2.18, 2.26]}, "next_atom_beyond_those_A": 2.59, "Voronoi_volume_A3": 9.6, "Bader_charge_e": -1.75, "moment_muB": 0.0}, "top_over_its_two_ends_eV": {"r²SCAN": [1.69, 1.25]}, "top_over_the_lowest_form_eV": {"r²SCAN": 1.69}}], "lowest_route_along_[001]": {"hops_in_a_repeat": 19, "repeat_A": {"[001]": 8.95, "[1-10]": 8.44}, "highest_hop": 4, "migration_barrier_eV": {"r²SCAN": 1.69, "PBEsol": 1.54, "RPBE": 1.48}}, "lowest_route_along_[1-10]": {"hops_in_a_repeat": 19, "repeat_A": {"[001]": 8.95, "[1-10]": 8.44}, "highest_hop": 4, "migration_barrier_eV": {"r²SCAN": 1.69, "PBEsol": 1.54, "RPBE": 1.48}}}], "result": {"in the perfect crystal": {"migration_barrier_eV": {"r²SCAN": 1.72, "PBEsol": 1.73, "RPBE": 1.55}}, "along [001]": {"migration_barrier_eV": {"r²SCAN": 1.69, "PBEsol": 1.54, "RPBE": 1.48}}, "along [1-10]": {"migration_barrier_eV": {"r²SCAN": 1.69, "PBEsol": 1.54, "RPBE": 1.48}}, "segregation_energy_eV_negative_if_bound": {"r²SCAN": -0.17, "PBEsol": -0.07, "RPBE": -0.1}, "easiest_top_over_the_lowest_state_in_the_perfect_crystal_eV": {"r²SCAN": 1.52, "PBEsol": 1.46, "RPBE": 1.38}, "easiest_direction_less_the_perfect_crystal_eV": {"r²SCAN": -0.03, "PBEsol": -0.19, "RPBE": -0.07}, "agreement": "In PBEsol and RPBE the migration barrier is lower along the interface. In r²SCAN the difference is within 0.05 eV of zero. They span 0.16 eV, or 84% of the largest.", "with_the_segregation_energy_counted": {"about": "That difference plus the segregation energy is the change in the activation energy of the flux that this defect carries, while it's dilute and in equilibrium with the perfect crystal. A strongly bound one soon fills its sites, and then gains less. Another defect may carry more.", "easiest_direction_less_the_perfect_crystal_eV": {"r²SCAN": -0.2, "PBEsol": -0.26, "RPBE": -0.17}, "agreement": "The methods agree on the sign. In r²SCAN, PBEsol and RPBE that flux has a lower activation energy along the interface. They span 0.09 eV, or 35% of the largest."}, "log10_rates": {"about": "The common logarithm of (kT/h) exp(−E/kT), per second, with that migration barrier as E. The prefactor is assumed, and entropies and correlation are left out, so it may be off by a few powers of ten. It's for a defect that is already there.", "at_100_C": {"easiest direction": {"r²SCAN": -9.9, "PBEsol": -7.9, "RPBE": -7.1, "spread": 2.8}, "perfect crystal": {"r²SCAN": -10.3, "PBEsol": -10.5, "RPBE": -8.0, "spread": 2.5}}, "at_400_C": {"easiest direction": {"r²SCAN": 0.5, "PBEsol": 1.6, "RPBE": 2.1, "spread": 1.6}, "perfect crystal": {"r²SCAN": 0.3, "PBEsol": 0.2, "RPBE": 1.5, "spread": 1.3}}}}, "structures": {"of": "C as an interstitial, at the interface, relaxed in r²SCAN", "cell_A": [[-8.9482, 8.4365, 0.0], [-5.9655, -12.6547, 0.0], [-0.5415, -0.1772, 22.9711]], "interface_at_z_A": 11.49, "symbols": "Ru Al Ru Al Ru Al Ru Al Ru Al Ru Al Ru Al Ru Al Ru Al Ru Al Ru Al Ru Al Ru Al Si Si Si Si Si Si Si Si Si Si Si Si Si Si Si Si Si Si Si Si C C C C C C C C C C C C C C C C C C C C Ru Al Ru Al Ru Al Ru Al Ru Al Ru Al Ru Al Ru Al Ru Al Ru Al Ru Al Ru Al Ru Al Ru Al Ru Al Ru Al Ru Al Ru Al Ru Al Ru Al Ru Al Ru Al Ru Al Ru Al Ru Al Ru Al Ru Al Ru Al Ru Al Ru Al Ru Al Ru Al Ru Al Ru Al Ru Al Ru Al Ru Al Ru Al Ru Al Ru Al Ru Al Ru Al Ru Al Ru Al Ru Al Ru Al Ru Al Ru Al Ru Al Ru Al Ru Al Ru Al Al Al Al Al Al Al Al Al Al Al Al Al Al Ru Ru Ru Ru Ru Ru Ru Ru Ru Ru Ru Ru Ru Si Si Si Si Si Si Si Si Si Si Si Si Si Si Si Si Si Si Si Si C C C C C C C C C C C C C C C C C C C C Si Si Si Si Si Si Si Si Si Si Si Si Si Si Si Si Si Si Si Si C C C C C C C C C C C C C C C C C C C C Si Si Si Si Si Si Si Si Si Si Si Si Si Si Si Si Si Si Si Si C C C C C C C C C C C C C C C C C C C C C", "lowest_form_A": [[2.56, -0.13, 22.76], [4.0, 2.0, 22.81], [2.34, 4.07, 22.87], [3.91, 6.07, 22.73], [5.43, -4.34, 22.7], [6.94, -2.29, 22.86], [5.54, -0.12, 22.68], [7.03, 1.98, 22.83], [5.48, 4.14, 22.74], [7.07, 6.16, 22.79], [5.53, 8.17, 22.89], [6.97, 10.38, 22.79], [8.44, -4.4, 22.74], [9.92, -2.25, 22.89], [8.53, -0.26, 22.64], [9.95, 1.86, 22.8], [8.54, 4.11, 22.5], [10.06, 6.24, 22.85], [8.48, 8.36, 22.82], [3.98, -2.22, 22.8], [11.59, -0.19, 22.7], [12.89, 1.96, 22.82], [11.43, 4.07, 22.62], [7.03, -6.48, 22.89], [-0.46, -0.21, 22.61], [0.99, 1.92, 22.87], [4.41, 6.72, 20.15], [10.4, -2.6, 20.2], [5.14, 9.6, 20.2], [11.1, 0.33, 20.18], [8.13, -0.46, 20.19], [-0.07, -0.06, 20.18], [11.87, 3.26, 20.25], [8.86, 2.47, 20.21], [5.89, 1.64, 20.21], [9.65, -5.54, 20.23], [6.62, -6.36, 20.2], [9.64, 5.47, 20.21], [6.62, 4.6, 20.21], [3.66, 3.75, 20.2], [7.4, -3.44, 20.25], [4.38, -4.24, 20.2], [7.38, 7.55, 20.23], [5.14, -1.35, 20.23], [2.13, -2.16, 20.19], [2.94, 0.76, 20.23], [11.64, -1.34, 20.79], [8.68, -2.14, 20.94], [12.36, 1.54, 20.82], [9.38, 0.8, 20.83], [6.4, -0.06, 20.77], [13.06, 4.59, 20.89], [10.1, 3.76, 20.86], [7.15, 2.91, 20.88], [4.17, 2.05, 20.76], [7.91, -5.15, 20.81], [10.87, 6.75, 20.86], [7.9, 5.81, 20.84], [4.9, 5.03, 20.8], [1.95, 4.15, 20.78], [5.67, -3.04, 20.84], [8.62, 8.82, 20.77], [5.66, 7.93, 20.79], [3.4, -0.95, 20.83], [6.34, 10.91, 20.83], [1.18, 1.15, 20.88], [3.05, 2.17, 1.89], [4.59, 4.25, 1.91], [3.05, 6.34, 1.9], [4.46, 8.49, 1.95], [6.02, -2.04, 1.89], [7.55, 0.04, 1.83], [6.05, 2.15, 1.86], [7.54, 4.26, 1.86], [6.02, 6.41, 1.82], [7.57, 8.48, 1.99], [6.03, 10.55, 1.83], [1.56, 0.03, 1.9], [9.0, -2.07, 1.93], [10.53, 0.02, 1.84], [9.04, 2.14, 1.84], [10.49, 4.25, 1.85], [9.04, 6.36, 1.85], [4.6, -4.18, 1.9], [3.06, -2.07, 1.9], [4.51, 0.06, 1.91], [11.98, 2.17, 1.86], [13.52, 4.23, 1.88], [12.02, 6.33, 1.9], [7.5, -4.18, 1.86], [9.02, -6.31, 1.91], [10.45, -4.19, 1.99], [3.07, 4.27, 4.03], [4.55, 6.38, 4.01], [11.98, 0.04, 4.0], [13.5, 2.14, 4.0], [6.04, 0.06, 3.97], [7.53, 2.16, 3.98], [6.04, 4.28, 3.98], [7.51, 6.38, 3.98], [6.02, 8.48, 4.0], [7.52, 10.58, 3.99], [0.08, 0.03, 3.99], [1.57, 2.16, 4.03], [9.03, 0.05, 3.96], [10.52, 2.16, 4.0], [9.02, 4.26, 3.96], [10.52, 6.36, 4.0], [9.04, 8.48, 3.99], [4.55, -2.06, 4.0], [3.04, 0.04, 4.0], [4.54, 2.16, 4.0], [12.02, 4.25, 3.97], [7.55, -6.3, 4.03], [6.05, -4.18, 3.98], [7.52, -2.06, 4.01], [8.99, -4.18, 4.01], [10.51, -2.07, 4.03], [3.05, 6.39, 6.14], [4.55, 8.48, 6.11], [12.03, 2.14, 6.14], [13.51, 4.26, 6.09], [6.03, 2.18, 6.11], [7.51, 4.28, 6.1], [6.04, 6.39, 6.14], [7.53, 8.49, 6.07], [6.04, 10.58, 6.14], [1.55, 0.06, 6.1], [9.03, -6.28, 6.15], [10.49, -4.16, 6.1], [9.03, 2.16, 6.1], [10.55, 4.26, 6.03], [9.01, 6.37, 6.07], [4.55, -4.17, 6.07], [3.04, -2.05, 6.1], [4.55, 0.06, 6.05], [3.06, 2.19, 6.14], [4.58, 4.3, 6.14], [12.02, 6.36, 6.1], [7.54, -4.18, 6.1], [6.05, -2.05, 6.1], [7.53, 0.06, 6.05], [9.01, -2.06, 6.13], [10.51, 0.05, 6.11], [12.02, 0.06, 8.27], [13.51, 2.15, 8.33], [12.01, 4.22, 8.21], [7.53, -6.29, 8.23], [6.07, 4.34, 8.3], [7.59, 6.4, 8.23], [6.07, 8.52, 8.24], [7.53, 10.63, 8.28], [0.07, 0.02, 8.23], [1.59, 2.18, 8.27], [9.02, -4.12, 8.24], [10.48, -2.03, 8.27], [9.1, 4.26, 8.11], [10.5, 6.39, 8.09], [9.01, 8.53, 8.16], [4.57, -2.04, 8.15], [3.08, 0.08, 8.17], [4.54, 2.23, 8.24], [3.02, 4.35, 8.22], [4.55, 6.42, 8.28], [6.05, -4.17, 8.15], [7.5, -2.06, 8.26], [6.03, 0.08, 8.14], [7.52, 2.19, 8.18], [8.97, 0.02, 8.18], [10.54, 2.11, 8.22], [13.44, 4.3, 10.25], [7.48, -4.24, 10.18], [7.6, 8.54, 10.2], [1.65, 0.12, 10.18], [10.45, -4.18, 10.28], [10.39, 0.04, 10.14], [4.55, -4.11, 10.11], [4.61, 0.17, 10.18], [4.26, 4.41, 10.26], [4.67, 8.48, 10.22], [7.4, 0.1, 10.19], [7.97, 4.31, 10.19], [10.58, 4.12, 10.25], [12.02, 1.92, 10.86], [11.94, 6.36, 10.32], [6.1, 6.36, 10.44], [6.09, 10.79, 10.79], [9.04, -6.28, 10.35], [8.84, -2.04, 10.82], [9.24, 6.4, 10.34], [3.1, -2.03, 10.36], [3.09, 2.17, 10.45], [2.93, 6.53, 10.67], [5.9, -2.02, 10.36], [6.04, 2.34, 10.34], [8.99, 2.11, 10.29], [9.53, -5.56, 12.58], [6.6, -6.34, 12.6], [10.38, -2.62, 12.62], [7.3, -3.38, 12.65], [4.32, -4.33, 12.66], [11.05, 0.42, 12.65], [8.12, -0.42, 12.68], [5.15, -1.31, 12.57], [2.17, -2.19, 12.56], [11.78, 3.43, 12.72], [8.85, 2.54, 12.61], [5.89, 1.67, 12.64], [2.9, 0.9, 12.61], [-0.1, 0.0, 12.63], [9.55, 5.52, 12.62], [6.54, 4.53, 12.74], [3.56, 3.62, 12.65], [7.28, 7.44, 12.58], [4.49, 6.62, 12.55], [5.09, 9.64, 12.67], [7.82, -5.07, 13.29], [10.83, 6.7, 13.36], [8.61, -2.15, 13.2], [5.57, -3.02, 13.28], [8.54, 8.76, 13.24], [9.36, 0.82, 13.31], [6.38, -0.04, 13.28], [3.39, -0.86, 13.18], [6.38, 10.92, 13.18], [10.07, 3.82, 13.3], [7.14, 2.9, 13.36], [4.18, 2.03, 13.39], [1.15, 1.22, 13.3], [13.08, 4.63, 13.29], [7.8, 5.81, 13.33], [4.82, 4.94, 13.32], [1.85, 4.13, 13.28], [5.58, 7.96, 13.29], [11.62, -1.31, 13.14], [12.32, 1.68, 13.22], [1.88, 4.15, 15.17], [7.84, -5.09, 15.17], [11.6, -1.34, 15.11], [8.62, -2.16, 15.16], [5.61, -3.01, 15.17], [12.31, 1.66, 15.16], [9.35, 0.81, 15.18], [6.37, -0.04, 15.17], [3.39, -0.89, 15.12], [13.08, 4.62, 15.18], [10.08, 3.79, 15.19], [7.13, 2.9, 15.22], [4.15, 2.05, 15.23], [1.14, 1.22, 15.17], [10.84, 6.71, 15.21], [7.84, 5.85, 15.19], [4.86, 4.98, 15.19], [8.58, 8.79, 15.14], [5.6, 7.96, 15.16], [6.37, 10.91, 15.13], [9.1, -3.85, 15.8], [6.12, -4.68, 15.83], [9.87, -0.91, 15.74], [6.88, -1.75, 15.77], [3.87, -2.58, 15.76], [10.6, 2.08, 15.79], [7.63, 1.2, 15.82], [4.64, 0.34, 15.81], [1.64, -0.49, 15.76], [11.35, 5.01, 15.83], [8.36, 4.17, 15.84], [5.39, 3.31, 15.84], [2.4, 2.47, 15.81], [8.36, -6.79, 15.8], [9.09, 7.12, 15.8], [6.1, 6.27, 15.8], [3.12, 5.42, 15.78], [6.85, 9.22, 15.77], [3.86, 8.39, 15.75], [13.58, 2.9, 15.76], [3.14, 5.42, 17.67], [9.12, -3.85, 17.7], [3.88, 8.38, 17.66], [9.87, -0.91, 17.66], [6.88, -1.75, 17.68], [13.58, 2.89, 17.68], [10.6, 2.06, 17.69], [7.63, 1.21, 17.7], [4.64, 0.36, 17.7], [8.36, -6.79, 17.68], [11.35, 5.01, 17.71], [8.37, 4.18, 17.72], [5.39, 3.32, 17.7], [2.41, 2.47, 17.69], [6.13, -4.68, 17.71], [9.11, 7.13, 17.69], [6.13, 6.27, 17.68], [3.88, -2.58, 17.67], [6.86, 9.22, 17.67], [1.65, -0.48, 17.66], [10.36, -2.59, 18.3], [7.4, -3.42, 18.34], [11.1, 0.36, 18.28], [8.14, -0.49, 18.29], [5.14, -1.34, 18.32], [11.85, 3.31, 18.34], [8.87, 2.48, 18.32], [5.9, 1.63, 18.32], [2.9, 0.77, 18.31], [6.64, -6.38, 18.32], [9.63, 5.44, 18.33], [6.63, 4.58, 18.32], [3.66, 3.74, 18.29], [9.63, -5.56, 18.32], [4.39, -4.26, 18.3], [7.38, 7.52, 18.31], [4.39, 6.69, 18.27], [2.13, -2.17, 18.29], [5.13, 9.63, 18.29], [-0.09, -0.05, 18.29], [6.15, 4.3, 10.87]], "top_of_the_easiest_route_A": [[2.56, -0.13, 22.76], [4.0, 2.0, 22.81], [2.34, 4.07, 22.87], [3.91, 6.07, 22.73], [5.43, -4.34, 22.7], [6.94, -2.29, 22.86], [5.54, -0.12, 22.68], [7.03, 1.98, 22.83], [5.48, 4.14, 22.74], [7.07, 6.16, 22.79], [5.53, 8.17, 22.89], [6.97, 10.38, 22.79], [8.44, -4.4, 22.74], [9.92, -2.25, 22.89], [8.53, -0.26, 22.64], [9.95, 1.86, 22.8], [8.54, 4.11, 22.5], [10.06, 6.24, 22.85], [8.48, 8.36, 22.82], [3.98, -2.22, 22.8], [11.59, -0.19, 22.7], [12.89, 1.96, 22.82], [11.43, 4.07, 22.62], [7.03, -6.48, 22.89], [-0.46, -0.21, 22.61], [0.99, 1.92, 22.87], [4.41, 6.72, 20.15], [10.4, -2.6, 20.2], [5.14, 9.6, 20.2], [11.1, 0.33, 20.18], [8.13, -0.46, 20.19], [-0.07, -0.06, 20.18], [11.87, 3.26, 20.25], [8.86, 2.47, 20.21], [5.89, 1.64, 20.21], [9.65, -5.54, 20.23], [6.62, -6.36, 20.2], [9.64, 5.47, 20.21], [6.62, 4.6, 20.21], [3.66, 3.75, 20.2], [7.4, -3.44, 20.25], [4.38, -4.24, 20.2], [7.38, 7.55, 20.23], [5.14, -1.35, 20.23], [2.13, -2.16, 20.19], [2.94, 0.76, 20.23], [11.64, -1.34, 20.79], [8.68, -2.14, 20.94], [12.36, 1.54, 20.82], [9.38, 0.8, 20.83], [6.4, -0.06, 20.77], [13.06, 4.59, 20.89], [10.1, 3.76, 20.86], [7.15, 2.91, 20.88], [4.17, 2.05, 20.76], [7.91, -5.15, 20.81], [10.87, 6.75, 20.86], [7.9, 5.81, 20.84], [4.9, 5.03, 20.8], [1.95, 4.15, 20.78], [5.67, -3.04, 20.84], [8.62, 8.82, 20.77], [5.66, 7.93, 20.79], [3.4, -0.95, 20.83], [6.34, 10.91, 20.83], [1.18, 1.15, 20.88], [3.04, 2.15, 1.88], [4.58, 4.23, 1.9], [3.04, 6.31, 1.9], [4.46, 8.46, 1.95], [6.01, -2.06, 1.88], [7.54, 0.03, 1.82], [6.04, 2.13, 1.85], [7.54, 4.24, 1.86], [6.01, 6.39, 1.82], [7.56, 8.46, 1.98], [6.02, 10.53, 1.83], [1.55, 0.01, 1.89], [8.99, -2.09, 1.92], [10.52, 0.01, 1.83], [9.03, 2.12, 1.83], [10.49, 4.23, 1.85], [9.03, 6.34, 1.85], [4.59, -4.2, 1.9], [3.05, -2.1, 1.89], [4.51, 0.04, 1.9], [11.98, 2.15, 1.86], [13.51, 4.21, 1.88], [12.01, 6.31, 1.9], [7.5, -4.2, 1.86], [9.0, -6.34, 1.91], [10.43, -4.21, 1.98], [3.04, 4.23, 4.0], [4.54, 6.34, 4.01], [11.96, 0.0, 4.0], [13.47, 2.11, 4.0], [6.03, 0.01, 3.96], [7.53, 2.12, 3.96], [6.03, 4.24, 3.97], [7.5, 6.34, 3.97], [6.0, 8.44, 4.0], [7.5, 10.54, 3.99], [0.06, -0.01, 3.99], [1.54, 2.12, 4.02], [9.03, 0.01, 3.94], [10.52, 2.12, 3.99], [9.01, 4.22, 3.96], [10.5, 6.32, 4.0], [9.02, 8.43, 3.99], [4.53, -2.11, 4.0], [3.02, 0.0, 3.98], [4.53, 2.12, 3.97], [11.99, 4.22, 3.99], [7.53, -6.34, 4.03], [6.04, -4.22, 3.98], [7.52, -2.1, 4.0], [8.98, -4.22, 4.01], [10.5, -2.11, 4.03], [3.03, 6.34, 6.14], [4.52, 8.43, 6.11], [12.0, 2.1, 6.16], [13.48, 4.2, 6.11], [6.01, 2.11, 6.06], [7.51, 4.21, 6.07], [6.01, 6.34, 6.13], [7.5, 8.43, 6.06], [6.01, 10.53, 6.14], [1.53, -0.0, 6.08], [9.01, -6.34, 6.16], [10.48, -4.22, 6.09], [9.03, 2.1, 6.07], [10.5, 4.21, 6.08], [8.98, 6.32, 6.08], [4.53, -4.23, 6.07], [3.02, -2.11, 6.09], [4.52, -0.01, 6.02], [3.03, 2.12, 6.11], [4.53, 4.23, 6.08], [12.0, 6.3, 6.11], [7.53, -4.24, 6.11], [6.04, -2.13, 6.08], [7.53, 0.0, 6.02], [9.0, -2.12, 6.14], [10.5, -0.01, 6.11], [11.99, 0.01, 8.27], [13.48, 2.1, 8.34], [11.96, 4.16, 8.25], [7.51, -6.36, 8.26], [6.01, 4.23, 8.18], [7.51, 6.32, 8.23], [6.03, 8.46, 8.23], [7.5, 10.56, 8.27], [0.05, -0.04, 8.23], [1.58, 2.11, 8.27], [9.01, -4.2, 8.25], [10.48, -2.1, 8.29], [9.01, 4.19, 8.16], [10.46, 6.3, 8.11], [8.97, 8.44, 8.14], [4.55, -2.15, 8.14], [3.05, -0.02, 8.13], [4.5, 2.12, 8.15], [3.01, 4.27, 8.2], [4.54, 6.36, 8.27], [6.02, -4.26, 8.16], [7.49, -2.16, 8.26], [6.02, -0.04, 8.07], [7.53, 2.1, 8.06], [8.96, -0.05, 8.18], [10.48, 2.07, 8.25], [13.43, 4.24, 10.25], [7.48, -4.33, 10.2], [7.54, 8.46, 10.2], [1.66, 0.05, 10.17], [10.49, -4.26, 10.28], [10.38, 0.0, 10.15], [4.48, -4.26, 10.1], [4.58, 0.01, 10.12], [4.41, 4.4, 10.14], [4.63, 8.44, 10.22], [7.39, -0.1, 10.15], [7.55, 4.22, 10.2], [10.42, 4.05, 10.28], [12.0, 1.92, 10.84], [11.9, 6.28, 10.34], [6.1, 6.32, 10.52], [6.08, 10.71, 10.74], [9.05, -6.37, 10.38], [8.84, -2.11, 10.81], [9.14, 6.26, 10.32], [3.09, -2.13, 10.34], [3.13, 2.07, 10.42], [2.94, 6.41, 10.64], [5.86, -2.16, 10.38], [6.06, 2.05, 10.15], [8.86, 2.06, 10.29], [9.57, -5.54, 12.59], [6.62, -6.31, 12.6], [10.42, -2.6, 12.6], [7.33, -3.35, 12.64], [4.35, -4.25, 12.67], [11.07, 0.45, 12.65], [8.15, -0.39, 12.66], [5.17, -1.27, 12.57], [2.18, -2.15, 12.55], [11.8, 3.46, 12.7], [8.86, 2.57, 12.62], [5.91, 1.78, 12.72], [2.93, 0.93, 12.61], [-0.08, 0.05, 12.61], [9.55, 5.55, 12.62], [6.53, 4.64, 12.71], [3.68, 3.72, 12.69], [7.3, 7.47, 12.62], [4.52, 6.65, 12.56], [5.12, 9.67, 12.66], [7.85, -5.04, 13.28], [10.85, 6.75, 13.33], [8.64, -2.12, 13.2], [5.61, -2.97, 13.29], [8.57, 8.8, 13.25], [9.38, 0.85, 13.3], [6.4, 0.01, 13.25], [3.42, -0.83, 13.2], [6.4, 10.96, 13.16], [10.09, 3.85, 13.3], [7.18, 2.97, 13.39], [4.18, 2.08, 13.41], [1.18, 1.25, 13.31], [13.1, 4.66, 13.29], [7.84, 5.86, 13.38], [4.84, 5.04, 13.4], [1.9, 4.16, 13.27], [5.61, 8.0, 13.31], [11.64, -1.27, 13.14], [12.34, 1.71, 13.21], [1.9, 4.17, 15.16], [7.86, -5.07, 15.17], [11.62, -1.31, 15.11], [8.63, -2.14, 15.15], [5.63, -2.98, 15.18], [12.32, 1.68, 15.16], [9.36, 0.83, 15.18], [6.39, -0.01, 15.16], [3.4, -0.86, 15.12], [13.09, 4.64, 15.18], [10.1, 3.81, 15.18], [7.15, 2.95, 15.23], [4.16, 2.08, 15.25], [1.16, 1.24, 15.18], [10.86, 6.74, 15.2], [7.87, 5.88, 15.22], [4.88, 5.03, 15.24], [8.6, 8.82, 15.15], [5.62, 7.99, 15.17], [6.38, 10.94, 15.13], [9.12, -3.82, 15.79], [6.14, -4.66, 15.82], [9.88, -0.88, 15.74], [6.9, -1.72, 15.77], [3.88, -2.56, 15.77], [10.61, 2.1, 15.79], [7.64, 1.24, 15.82], [4.65, 0.38, 15.81], [1.66, -0.46, 15.76], [11.37, 5.04, 15.82], [8.39, 4.21, 15.86], [5.4, 3.35, 15.85], [2.41, 2.5, 15.82], [8.37, -6.76, 15.8], [9.12, 7.15, 15.82], [6.13, 6.31, 15.83], [3.13, 5.45, 15.79], [6.87, 9.25, 15.77], [3.88, 8.41, 15.75], [13.59, 2.92, 15.76], [3.14, 5.44, 17.68], [9.12, -3.84, 17.7], [3.88, 8.4, 17.66], [9.87, -0.89, 17.66], [6.89, -1.73, 17.68], [13.59, 2.9, 17.68], [10.61, 2.08, 17.69], [7.63, 1.23, 17.7], [4.65, 0.37, 17.7], [8.37, -6.77, 17.68], [11.36, 5.03, 17.7], [8.38, 4.2, 17.73], [5.4, 3.34, 17.71], [2.41, 2.49, 17.7], [6.14, -4.66, 17.71], [9.12, 7.15, 17.69], [6.14, 6.29, 17.7], [3.89, -2.57, 17.67], [6.88, 9.23, 17.68], [1.66, -0.47, 17.66], [10.36, -2.57, 18.31], [7.41, -3.41, 18.34], [11.1, 0.38, 18.28], [8.15, -0.48, 18.29], [5.15, -1.33, 18.32], [11.86, 3.33, 18.34], [8.88, 2.49, 18.32], [5.91, 1.64, 18.32], [2.9, 0.78, 18.31], [6.64, -6.37, 18.32], [9.64, 5.46, 18.33], [6.64, 4.6, 18.33], [3.66, 3.76, 18.3], [9.63, -5.54, 18.32], [4.4, -4.24, 18.3], [7.39, 7.54, 18.32], [4.39, 6.7, 18.28], [2.14, -2.15, 18.29], [5.14, 9.65, 18.29], [-0.09, -0.04, 18.29], [5.47, 3.25, 11.41]]}, "run_times": ["search for forms and paths on the learned potential PET-MAD (317 atoms): 17,719 s on 16 vCPUs (Intel Xeon).", "r²SCAN relaxations of forms, paths and saddles in the DFT code, 58 runs (317 atoms): 248 to 5,531 s each on 16 vCPUs (AMD EPYC, AMD EPYC 9755, Intel Xeon, Intel Xeon 6975P-C, Intel Xeon Platinum 8259CL, Intel Xeon Platinum 8488C).", "search for forms and paths on the learned potential PET-MAD, 13 runs (129 to 317 atoms): 3 to 5,837 s each on 8 vCPUs (AMD EPYC, Intel Xeon).", "r²SCAN single point, with a search for lower electronic states, in the DFT code, 16 runs (129 to 317 atoms): 39 to 119 s each on one H100.", "PBEsol stresses of the perfect crystal, for its lattice, in the DFT code (2 atoms): 5 s on 16 vCPUs (AMD EPYC).", "PBEsol single point, with a search for lower electronic states, in the DFT code, 5 runs (128 to 317 atoms): 20 to 30 s each on one H100.", "RPBE stresses of the perfect crystal, for its lattice, in the DFT code (2 atoms): 5 s on 16 vCPUs (AMD EPYC).", "RPBE single point, with a search for lower electronic states, in the DFT code, 4 runs (129 to 317 atoms): 25 to 40 s each on one H100.", "r²SCAN single point, with a search for lower electronic states, in the DFT code, 2 runs (128 to 316 atoms): 28 to 113 s each on one H200.", "PBEsol single point, with a search for lower electronic states, in the DFT code (316 atoms): 36 s on one H200.", "RPBE single point, with a search for lower electronic states, in the DFT code, 2 runs (128 to 316 atoms): 21 to 36 s each on one H200.", "r²SCAN relaxations of forms, paths and saddles in the DFT code, 3 runs (129 atoms): 161 to 285 s each on 8 vCPUs (AMD EPYC, Intel Xeon)."]}